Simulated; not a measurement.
{"formula": "Fr2BeTe2", "space_group": "Ibam", "property": "effective masses", "method": {"name": "r²SCAN+rVV10 without spin–orbit coupling or phonons, as the bare bands' conductivity masses, averaged over each edge's carriers at 300 K", "program": "The DFT code and BoltzTraP2 26.3.1", "known_error": "In our tests against HSE06 with spin–orbit coupling, r²SCAN's mean masses were 8% off for the electrons of 12 semiconductors and 13% off for the holes of nine, which were mostly too light."}, "notes": ["A carrier's mass is the harmonic mean over directions.", "The distance to the next band is the least at one k-point, among the states within 0.1 eV of the edge.", "Spin–orbit coupling on its heavy atoms can change the masses markedly.", "Coordinates of k are in the reciprocal axes of the conventional cell.", "The remaining notes are on the crystal's structure and ground state.", "Nearly all the compounds of Fr from which the hull is built are copies of like elements' compounds, so a missing competing phase is likelier than usual.", "The gap in r²SCAN+rVV10 is typically 20 to 30% too narrow, by our tests.", "With spin–orbit coupling a gap in r²SCAN+rVV10 is usually too narrow, so it needn't be nearer the real one than the gap without."], "structure": {"cell": {"a": 7.822, "b": 15.209, "c": 6.84}, "sites": [["Fr", "8j", 0.1678, 0.3523, 0], ["Be", "4a", 0, 0, 0.25], ["Te", "8j", 0.1619, 0.0896, 0]], "relaxed_in": "r²SCAN+rVV10", "starting_structure": "a guess, made by putting other elements into another crystal's structure, with its cell estimated from like compounds, by learned potentials and a fit to DFT's volumes"}, "values": {"electron_mass_mₑ": 0.23, "electron_masses_by_direction_mₑ": {"along a": 0.21, "along b": 0.22, "along c": 0.27}, "electron_density_of_states_mass_mₑ": 0.22, "effective_density_of_conduction_states_at_300_K_per_cm3": 2.6e+18, "conduction_bottom_at": "Γ", "distance_to_the_next_conduction_band_eV": 0.62, "hole_mass_mₑ": 1.5, "hole_masses_by_direction_mₑ": {"along c": 1.1, "along a": 1.3, "along b": 3.1}, "hole_density_of_states_mass_mₑ": 1.9, "effective_density_of_valence_states_at_300_K_per_cm3": 6.6e+19, "valence_top_at": "zone-boundary point k = (0, 1, 0)", "distance_to_the_next_valence_band_eV": 0.04}, "ground_state": {"method": "r²SCAN+rVV10", "program": "dft", "energy_above_hull_meV_per_atom": 0, "magnetic_order": "none"}, "run_times": {"this_property": ["r²SCAN+rVV10 single point with band energies (10 atoms, 32 k-points, bands at 30 k-points): 73 s on 4 vCPUs (Intel Xeon).", "r²SCAN+rVV10 single point with band energies, 5 runs (10 atoms, 32 k-points): from 27 s (bands at 177 k-points) to 77 s (bands at 253 k-points) on 16 vCPUs, summing to 4.1 min.", "BoltzTraP2, band interpolation and Boltzmann transport (10 atoms, 6 bands, 560 irreducible k-points): 10 s on 4 vCPUs (Intel Xeon).", "Together these used 71 vCPU-minutes."]}}